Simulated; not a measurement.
{"film": "amorphous In–Sn oxide (In:Sn = 9:1)", "defect": "an oxygen vacancy", "series": "Oxygen vacancies in amorphous In–Sn oxide (In:Sn = 9:1), from site to site", "method": "Plane-wave PAW DFT in our DFT code, at the one k-point (¼, ¼, ¼) and at the film's own fixed lattice. r²SCAN found the structures, with the middle of a smooth cutoff at 330 eV in the searches and then at 540 eV. HSE06, DD-PBE0 and HISS are single points at those structures, at 510 eV. DD-PBE0 has 1/ε∞ = 0.242 of exact exchange, by the film's calculated ε∞, and HISS is a double range-separated hybrid. An even number of electrons was relaxed without spin, and then tested for a lower magnetic state in r²SCAN, but in the hybrids only at saddles with a narrow gap. \"HSE06, relaxed\" is no single point, but has each structure converged again in HSE06. At each charge DFT relaxed starting structures about the site, and for a full shell that stayed there a learned potential proposed more. The lowest form at the site was taken, which needn't be the lowest in the cell. Where hops were searched, it then settled, step by step, into any lower minimum that it reaches with its electrons kept, either over less than 0.2 eV or, if that minimum is no hop away, by a way no higher than its lowest hop. Values are for the settled form unless they say otherwise. A vacancy lies at that O site of the perfect film which is left over when all O are matched to those by the least movement, so it can move while trapped electrons stay on some of the same metals. An ionised one often settles at another site, and its main level then includes that move. Annealing, which wasn't done, would let an ionised one find lower sites and the glass close up further about it, and so raise its levels. Where no other start held two electrons, some moved metals or an O by 1 to 3 Å to make room for them, and how fast such a form arises is unknown. A hop moves an O or H by over 1.5 Å to another site, or changes what an H is bonded to. It keeps any trapped electrons at every minimum and saddle on its way, and in r²SCAN has a barrier back of at least 0.15 eV. Its barrier is r²SCAN's highest saddle over the start, with no zero-point energy or correction for images. Where it has several, those within 0.1 eV of that one were tested too, and some lower ones, as where its prefactor is large. Its rate adds the waiting time over any of them that lengthens the wait by a quarter or more in some method. An untested one may still be the slowest. A rate is along that one way, and counts no time in any minimum but the start. A hop's end may fall further. A single hop may be undone, so these aren't the activation energies of diffusion. Climbing-image nudged elastic bands (NEBs) ran towards the likeliest neighbouring minima. A saddle was sought at each hump, and any that converged was relaxed down both sides, until saddles, or NEBs with no hump, joined the two ends, or a few rounds had run. The lowest hops found are given, with each sort of end in turn. Rates are from harmonic transition-state theory with quantum modes and no thermal expansion, times Skodje and Truhlar's tunnelling factor for a parabolic barrier. A prefactor is one saddle's rate divided by exp(−barrier/kT), so it includes the zero-point energy, which the barrier leaves out. Every method's rate has r²SCAN's prefactor, in which any other mode within 15 cm⁻¹ of zero counts as 15. The modes are the whole cell's, at the lower cutoff. Structures and charges are r²SCAN's. A metal counts as bonded to O and to H within 2.65 and 2.45 Å for In and 2.6 and 2.35 Å for Sn. A bond to O is broken or made if it passes that by 0.15 Å on both sides. Coordinates are in Å from the O, the vacant site, the H or the middle of two H.", "film's_making": "The film is modelled by 6 cubic and periodic cells of 153 atoms, with no surface and no hydrogen of their own. They're fully oxidised (In at +3, Sn at +4), so no cation dopes them, and they have no carriers. A learned potential cooled each from a melt, at 30 K/ps from 1,900 to 700 K, at no pressure. Its cations began mixed at random, and cells so small can't show whether they would separate. 6 more of this film's cells were dropped for beginning to crystallise. r²SCAN relaxed the cells to zero pressure, though a cube keeps a shear stress, mostly of 1 to 2 GPa, and aged them: it put a vacancy (neutral, and +2) or a proton at each O, or a hydride beside each metal atom, relaxed, undid that and relaxed again, and kept forms that were over 0.04 eV lower with no O–O or metal–metal bond. A wider search can still find lower ones. A sputtered or ALD film isn't made so, and its structure may differ.", "known_errors": "A random sample of defects was repeated, across some tens of amorphous oxides of In or Sn with various other cations. At the same structures, 55 r²SCAN barriers differed in VASP by 0.04 eV (root mean square; 5% of their mean). Against the RPA at the same structures, 227 barriers differed by 14% of their mean in r²SCAN, 8% in HSE06, 7% in DD-PBE0 and 18% in HISS (root mean squares). On average r²SCAN's were 7% lower, and HISS's 7% higher. The following tests are of the same methods in amorphous In–Ga–Zn oxides, and not in this film. At 34 sites r²SCAN's search was repeated with twice the effort and another seed. Of their 50 lowest barriers, 37 stayed within 0.05 eV. The rest moved by a median of 24%, and three several-fold, mostly as the defect began in another form. At the full cutoff and with opposite finite differences, 12 hops' r²SCAN prefactors moved by 0.08 of a decade (root mean square; 20%), but the harmonic approximation itself wasn't tested. Converged again in cells eight times as large, in r²SCAN at the lower cutoff, 61 barriers moved by 0.10 eV (root mean square; 12% of their mean), and most where the defect rearranges the film widely. Nine more had saddles whose filled level lay over r²SCAN's conduction edge or within 0.3 eV of it, and at least four of those ionised. Even with their electrons kept at the defect, the nine fell by 25% on average (17% in HSE06 at those structures), and two by over 75%. ", "lab_check": "Nothing that this method gives for defects in this film has been checked against measurements. Against six measured amorphous oxides with Sn or Mg, HSE06's gaps were on average 31% too narrow, and HISS's and DD-PBE0's 12 and 15% off (root mean squares). What follows is of the same method in oxides of In, Ga and Zn alone. We found no measured barrier or rate that is known to be this defect's, so these values are unchecked. Models of films' anneals and transistors' drift that were built on like calculations have missed their tests against measurements.", "cell": {"atoms": "In54 Sn6 O93", "side_Å": 12.59, "film's_density_g/cm³": 6.94}, "site": "cell 2, site 109 (In3Sn), an O that was chosen at random, apart from its cell's others", "charges": [{"charge": "+2", "start": {"vacant_O_site_in_the_perfect_film,_which_isn't_the_chosen_one": {"its_metals_(and_how_many_O_each_has)": "In at 2.09 Å (6 O), In at 2.13 Å (6 O), In at 2.23 Å (6 O), In at 2.65 Å (6 O)", "Bader_charge_e": -1.26, "electron's_potential_energy_over_the_mean_at_O_eV": 0.47}}, "search": "19 relaxations at neighbouring places, 53 NEBs and 45 saddles", "hops": [{"hop": "the vacancy moves", "saddles_on_the_way": 3, "film's_change": {"furthest_move": "O by 2.28 Å", "move_over_0.5_Å": "11 O and 5 In", "bonds_broken": "12 In–O", "bonds_made": "14 In–O"}, "saddle": {"its_unstable_mode_moves_most": "O", "moving_O's_metals": "In at 1.99 Å (5 O), In at 2.08 Å (5 O)", "atoms_within_3.5_Å_of_the_moving_O_xyz": "O 0.00 0.00 0.00; In 0.85 0.00 -1.80; In -0.90 -1.39 1.25; O -2.31 0.28 0.93; In 1.55 1.95 1.23; In -2.52 0.43 -1.19; O 2.12 1.63 -0.88; O 0.20 -0.76 3.01; O 2.41 -1.48 -1.47; O -0.04 -2.51 -2.12; O 0.58 -3.04 1.11; O 0.10 1.76 -2.84; O -0.29 2.77 1.98; O 3.13 0.47 1.31", "imaginary_wavenumber_cm⁻¹": 135}, "end": {"metals_about_the_emptied_site": "In3"}, "end_over_the_start_eV": {"r²SCAN": -0.42, "HSE06": -0.26, "DD-PBE0": -0.27, "HISS": -0.13, "HSE06, relaxed": -0.27}, "barrier_eV": {"r²SCAN": 0.69, "HSE06": 0.76, "DD-PBE0": 0.76, "HISS": 0.86, "HSE06, relaxed": 0.71}, "barrier's_range_across_methods": {"eV": 0.17, "percent_of_their_mean": 22}, "zero-point_change_eV": -0.03, "rates": {"100 °C": {"prefactor_THz": 690.0, "log10_of_the_rate_per_second": {"r²SCAN": 5.5, "HSE06": 4.5, "DD-PBE0": 4.6, "HISS": 3.2, "HSE06, relaxed": 5.3}, "range_in_decades": 2.3}, "250 °C": {"prefactor_THz": 670.0, "log10_of_the_rate_per_second": {"r²SCAN": 8.1, "HSE06": 7.5, "DD-PBE0": 7.5, "HISS": 6.5, "HSE06, relaxed": 8.0}, "range_in_decades": 1.6}, "400 °C": {"prefactor_THz": 670.0, "log10_of_the_rate_per_second": {"r²SCAN": 9.6, "HSE06": 9.1, "DD-PBE0": 9.1, "HISS": 8.4, "HSE06, relaxed": 9.5}, "range_in_decades": 1.3}}}, {"hop": "the vacancy moves", "saddles_on_the_way": 2, "film's_change": {"furthest_move": "O by 2.98 Å", "move_over_0.5_Å": "12 O and 2 In", "bonds_broken": "10 In–O", "bonds_made": "10 In–O"}, "saddle": {"its_unstable_mode_moves_most": "O", "moving_O's_metals": "In at 2.05 Å (5 O), In at 2.07 Å (7 O), In at 2.12 Å (5 O)", "atoms_within_3.5_Å_of_the_moving_O_xyz": "O 0.00 0.00 0.00; In -1.54 0.87 -1.02; In 1.95 0.25 0.67; In -0.63 -2.02 0.22; O 1.50 -1.88 1.06; O -1.95 -1.33 -1.24; O -0.49 2.75 -1.14; O 2.30 1.89 -0.74; O 0.95 0.23 2.92; In 0.63 -1.00 -3.00; O -1.00 0.47 -3.06; In -0.28 1.98 2.61; O -3.02 1.37 0.36; O 1.51 2.49 1.67", "imaginary_wavenumber_cm⁻¹": 119}, "end": {"metals_about_the_emptied_site": "In4"}, "end_over_the_start_eV": {"r²SCAN": 0.54, "HSE06": 0.44, "DD-PBE0": 0.45, "HISS": 0.22, "HSE06, relaxed": 0.41}, "barrier_eV": {"r²SCAN": 1.01, "HSE06": 0.91, "DD-PBE0": 0.92, "HISS": 0.7, "HSE06, relaxed": 0.86}, "barrier's_range_across_methods": {"eV": 0.31, "percent_of_their_mean": 36}, "zero-point_change_eV": 0.04, "rates": {"100 °C": {"prefactor_THz": 3.4, "log10_of_the_rate_per_second": {"r²SCAN": -1.2, "HSE06": 0.3, "DD-PBE0": 0.1, "HISS": 3.1, "HSE06, relaxed": 0.9}, "range_in_decades": 4.2}, "250 °C": {"prefactor_THz": 4.4, "log10_of_the_rate_per_second": {"r²SCAN": 2.9, "HSE06": 3.9, "DD-PBE0": 3.7, "HISS": 5.9, "HSE06, relaxed": 4.3}, "range_in_decades": 3.0}, "400 °C": {"prefactor_THz": 5.0, "log10_of_the_rate_per_second": {"r²SCAN": 5.1, "HSE06": 5.9, "DD-PBE0": 5.8, "HISS": 7.5, "HSE06, relaxed": 6.2}, "range_in_decades": 2.4}}}, {"hop": "the vacancy moves", "saddles_on_the_way": 1, "film's_change": {"furthest_move": "O by 2.46 Å", "move_over_0.5_Å": "7 O", "bonds_broken": "10 In–O", "bonds_made": "7 In–O"}, "saddle": {"its_unstable_mode_moves_most": "O", "moving_O's_metals": "In at 2.10 Å (6 O), In at 2.10 Å (5 O), In at 2.20 Å (6 O)", "atoms_within_3.5_Å_of_the_moving_O_xyz": "O 0.00 0.00 0.00; In -0.89 -0.56 -1.82; In 0.08 1.73 1.19; In 2.11 -0.25 -0.53; O 1.99 0.52 1.48; O 0.86 -1.99 -1.57; O -2.58 -0.64 -0.72; O 0.96 2.78 -0.27; In 0.92 -0.73 2.80; In -2.38 -1.55 1.13; O -1.33 1.52 -2.66; O -1.27 -1.06 2.92; O 2.33 -0.11 -2.60", "imaginary_wavenumber_cm⁻¹": 59}, "end": {"metals_about_the_emptied_site": "In4"}, "end_over_the_start_eV": {"r²SCAN": 0.98, "HSE06": 0.94, "DD-PBE0": 0.95, "HISS": 0.89, "HSE06, relaxed": 0.89}, "barrier_eV": {"r²SCAN": 1.32, "HSE06": 1.15, "DD-PBE0": 1.16, "HISS": 0.99, "HSE06, relaxed": 1.14}, "barrier's_range_across_methods": {"eV": 0.32, "percent_of_their_mean": 28}, "zero-point_change_eV": 0.05, "rates": {"100 °C": {"prefactor_THz": 0.54, "log10_of_the_rate_per_second": {"r²SCAN": -6.0, "HSE06": -3.8, "DD-PBE0": -4.0, "HISS": -1.7, "HSE06, relaxed": -3.6}, "range_in_decades": 4.3}, "250 °C": {"prefactor_THz": 0.73, "log10_of_the_rate_per_second": {"r²SCAN": -0.8, "HSE06": 0.8, "DD-PBE0": 0.6, "HISS": 2.3, "HSE06, relaxed": 0.9}, "range_in_decades": 3.1}, "400 °C": {"prefactor_THz": 0.84, "log10_of_the_rate_per_second": {"r²SCAN": 2.1, "HSE06": 3.3, "DD-PBE0": 3.2, "HISS": 4.5, "HSE06, relaxed": 3.4}, "range_in_decades": 2.4}}}]}, {"charge": "0", "start": {"vacant_O_site_in_the_perfect_film": {"its_metals_(and_how_many_O_each_has)": "Sn at 2.10 Å (6 O), In at 2.19 Å (6 O), In at 2.32 Å (6 O), In at 2.33 Å (5 O)", "Bader_charge_e": -1.3, "electron's_potential_energy_over_the_mean_at_O_eV": -0.18}, "trapped_electrons": {"of_the_highest_filled_level": "Sn with 4 O has 26% (and gains 0.96 e)"}}, "search": "13 relaxations at neighbouring places, 9 NEBs and 6 saddles", "ionising": "It can give electrons to the conduction band. In r²SCAN the lowest such way found has its top 0.00 eV over the start. That is only an upper bound, and has no rate, since the band lies well over its true edge at this k-point.", "hops": "None with a converged saddle and its electrons trapped all the way was found within about 3.5 eV, which doesn't show that there is none.", "notes": ["The search went on past any minimum in which its electrons stayed on the same two metals, or in the same lone pair of a Sn, Sb or Ge, and counted that as its own site."]}], "note_on_the_runs": "A run of rough relaxations has up to four, with the time of all and the steps of the longest.", "run_times": ["rough r²SCAN relaxations of a search, in our DFT code, 10 runs (152 atoms): 84 to 1,445 s each on 4 vCPUs (AMD EPYC, Intel Xeon).", "rough r²SCAN bands, with their saddles and descents, in our DFT code, 62 runs (152 atoms): 150 to 4,096 s each on 4 vCPUs (AMD EPYC, Intel Xeon).", "r²SCAN saddle search and single point, in our DFT code, 3 runs (152 atoms): 243 to 361 s each on 8 vCPUs (AMD EPYC, Intel Xeon).", "single points in HSE06, DD-PBE0, HISS, with the search for lower states, in our DFT code, 6 runs (152 atoms): 38 to 51 s each on one H100.", "HSE06 saddle search and single point, in our DFT code, 3 runs (152 atoms): 31 to 34 s each on one H100.", "r²SCAN relaxation and single point, in our DFT code, 4 runs (152 atoms): 196 to 351 s each on 8 vCPUs (AMD EPYC, Intel Xeon).", "HSE06 relaxation and single point, in our DFT code, 3 runs (152 atoms): 22 to 35 s each on one H100.", "the whole cell's rough r²SCAN force constants, by finite differences, in our DFT code, 4 runs (152 atoms): 163 to 192 s each on one H100."]}